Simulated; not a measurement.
{"formula": "Sn2SiSe4", "space_group": "P2_1/c", "property": "Bader charges", "method": {"name": "r²SCAN+rVV10, with Bader's analysis of the density", "program": "our DFT code", "known_error": "In our tests on over 100 crystals, our DFT code's and VASP's mean charges of an element differed by 0.01 e in the median, and by about 0.3 e at most, in perchlorates, where our DFT code's match a calculation with all the electrons."}, "notes": ["A Bader charge is not an oxidation state: in a salt it's usually smaller, and in an alloy it also counts how the atoms share the space.", "Our own script averages the atoms' charges, and gives any maximum of the density on a bond between two like atoms of a non-metal or metalloid to those atoms.", "The values leave out spin–orbit coupling.", "The remaining notes are on the crystal's structure and ground state.", "The gap in r²SCAN+rVV10 is typically 20 to 30% too narrow, by our tests."], "structure": {"cell": {"a": 8.641, "b": 7.199, "c": 13.402, "beta": 108.8}, "sites": [["Sn", "4e", 0.0608, 0.1316, 0.3652], ["Sn", "4e", 0.4446, 0.6411, 0.1268], ["Si", "4e", 0.2946, 0.7466, 0.85], ["Se", "4e", 0.1369, 0.7221, 0.9581], ["Se", "4e", 0.2241, -0.0068, 0.2339], ["Se", "4e", 0.2408, 0.4844, 0.2572], ["Se", "4e", 0.4332, 0.2282, 0.5573]], "relaxed_in": "r²SCAN+rVV10", "starting_structure": "a guess, made by putting other elements into another crystal's structure, and relaxing or resizing it with learned potentials"}, "values": {"mean_charges_e": {"Sn": 0.95, "Si": 2.22, "Se": -1.03}, "mean_basin_volumes_Å3": {"Sn": 26.1, "Si": 8.0, "Se": 34.2}}, "ground_state": {"method": "r²SCAN+rVV10", "program": "our DFT code", "energy_above_hull_meV_per_atom": 4, "magnetic_order": "none"}, "run_times": {"this_property": ["Our DFT code, r²SCAN+rVV10 single point with Bader charges (28 atoms, 48 k-points): 47 s on 16 vCPUs (AMD EPYC)."]}}